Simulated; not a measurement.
{"formula": "La2Rh2PtSi3", "space_group": "Amm2", "property": "Bader charges", "method": {"name": "r²SCAN, with Bader's analysis of the density", "program": "our DFT code", "known_error": "In our tests on over 100 crystals, our DFT code's and VASP's mean charges of an element differed by 0.01 e in the median, and by about 0.3 e at most, in perchlorates, where our DFT code's match a calculation with all the electrons."}, "notes": ["Sites are numbered by element in the order of the structure's list, and are given only where an element's atoms differ by 0.05 e or more.", "A Bader charge is not an oxidation state: in a salt it's usually smaller, and in an alloy it also counts how the atoms share the space.", "Our own script averages the atoms' charges, and gives any maximum of the density on a bond between two like atoms of a non-metal or metalloid to those atoms.", "Electrons between the atoms, as in an electride, count as an atom's unless the density has a maximum there.", "The values leave out spin–orbit coupling."], "structure": {"cell": {"a": 4.166, "b": 4.196, "c": 17.469}, "sites": [["La", "2a", 0, 0, 0], ["La", "2b", 0.5, 0, 0.2059], ["Rh", "2a", 0, 0, 0.3541], ["Rh", "2b", 0.5, 0, 0.8542], ["Pt", "2a", 0, 0, 0.642], ["Si", "2a", 0, 0, 0.7832], ["Si", "2b", 0.5, 0, 0.4242], ["Si", "2b", 0.5, 0, 0.5655]], "relaxed_in": "r²SCAN", "starting_structure": "a guess, made by putting other elements into another crystal's structure, and relaxing or resizing it with learned potentials"}, "values": {"mean_charges_e": {"La": 1.6, "Rh": -0.94, "Pt": -1.57, "Si": 0.09}, "charges_of_unlike_sites_e": {"La1": 1.56, "La2": 1.63, "Si1": 0.48, "Si2": 0.21, "Si3": -0.43}, "mean_basin_volumes_Å3": {"La": 20.4, "Rh": 19.3, "Pt": 25.8, "Si": 15.8}}, "ground_state": {"method": "r²SCAN", "program": "our DFT code", "energy_above_hull_meV_per_atom": 0, "magnetic_order": "none"}, "run_times": {"this_property": ["Our DFT code, r²SCAN single point with Bader charges (8 atoms, 576 k-points): 49 s on 4 vCPUs (AMD EPYC)."]}}